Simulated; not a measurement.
{"formula": "Sr5Pd2Ga", "space_group": "I4/mcm", "property": "Bader charges", "method": {"name": "r²SCAN, with Bader's analysis of the density", "program": "our DFT code", "known_error": "In our tests on over 100 crystals, our DFT code's and VASP's mean charges of an element differed by 0.01 e in the median, and by about 0.3 e at most, in perchlorates, where our DFT code's match a calculation with all the electrons."}, "notes": ["A Bader charge is not an oxidation state: in a salt it's usually smaller, and in an alloy it also counts how the atoms share the space.", "Our own script averages the atoms' charges, and gives any maximum of the density on a bond between two like atoms of a non-metal or metalloid to those atoms.", "Electrons between the atoms, as in an electride, count as an atom's unless the density has a maximum there."], "values": {"mean_charges_e": {"Sr": 1.19, "Pd": -1.73, "Ga": -2.48}, "mean_basin_volumes_Å3": {"Sr": 24.4, "Pd": 38.8, "Ga": 61.0}}, "structure": {"cell": {"a": 8.258, "c": 15.275}, "sites": [["Sr", "4c", 0, 0, 0], ["Sr", "16l", 0.1721, 0.6721, 0.1389], ["Pd", "8h", 0.3809, 0.8809, 0], ["Ga", "4a", 0, 0, 0.25]], "relaxed_in": "r²SCAN", "starting_structure": "a guess, made by putting other elements into another crystal's structure, and relaxing or resizing it with learned potentials"}, "ground_state": {"method": "r²SCAN", "program": "our DFT code", "energy_above_hull_meV_per_atom": 0, "magnetic_order": "none"}, "run_times": {"this_property": ["Our DFT code, r²SCAN single point with Bader charges (16 atoms, 200 k-points): 15 s on 16 vCPUs (AMD EPYC)."]}}